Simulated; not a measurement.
{"property": "local vibrational modes of a defect", "host": "quartz-type GeO₂", "formula": "GeO2", "defect": "Al on a site of Ge paired with Si on a site of Ge", "symbol": "Al_Ge–Si_Ge", "charge": "-1", "space_group_of_the_host": "P3_121", "series": ["Local modes of Si on a site of Ge paired with another defect, in quartz-type GeO₂", "Local modes of Al_Ge–Si_Ge in quartz-type GeO₂, by charge", "Local modes of Al_Ge–Si_Ge(-1) across hosts"], "method": "Every value is calculated by DFT, and not measured, in the plane-wave PAW program VASP 6.6.1, and is in the meta-GGA r²SCAN unless it's under another method's name. The cell has 72 sites, on the lattice of r²SCAN in our DFT code, with one mean-value k-point, a cutoff of 500 eV and the PAW files Al, Ge_d, O_GW_new and Si. Its charge has a uniform background, and its forces no correction for that. Each run began with a rough one in PBEsol, from neutral atoms, whose mismatch in charge can set off a BRMIX warning there. The form and spin that it starts from were the lowest at this charge in HSE06, in a search of many sites, shapes and spins in our DFT code, on an earlier build, in which this charge is stable for some Fermi levels. That leaves out states whose carrier spreads into the host's bands. Such a search misses a lower form in about 4% of cases. r²SCAN relaxed that start, and moved each light atom (Si#2 and Al#1) by ±0.02 Å along three axes. The other force constants began as the perfect supercell's in r²SCAN, with guessed springs for new bonds. Those that a local mode needs were then calculated, by further moves along it, until at least 95% of it lay along calculated moves. That analysis is by our own code. To compare methods, the screened hybrid HSE06 and the GGAs PBEsol and RPBE were each set to relax the defect in that cell, and to move it there along the highest of those modes, up to three (only the highest of a degenerate set), allowing for a small change in their shape. All keep that one lattice. Each method's own would change its values. There is no dispersion term, spin–orbit coupling, temperature or zero-point expansion of the lattice.", "lab_check": "For modes of heavier atoms, r²SCAN passed a check against 45 measured lines in semiconductors, with none in an oxide. It found no mode for one. Its harmonic values of the rest were 2.0% off on average and 9% at worst, and its changes between defects in one host were 8% off, with the right sign in 269 of the 270 that were over 3%. HSE06 was about 2% off, and PBEsol and RPBE 3 to 4% too low. Over both H and heavier atoms, 45 isotope shifts were 4.6% off. Most of the measured lines were read in abstracts, reviews and tables, and no mode in a gap of the host's bands was among them.", "known_error": "In 95 defects in oxides, nitrides and other crystals with wide gaps, a cell of about twice this size changed local modes by 0.5% on average and 2.6% at most, but for one that relaxed otherwise. A 2×2×2 k-mesh changed those of about 120 defects by 0.2% on average and 3% at most. Harder PAW files at 950 eV changed 115 defects' modes by 0.5% on average and 7% at most. Moving every atom changed three defects' by at most 0.2%. A mode near a band's edge can count as local in one cell and not in another, and one can be missed if it's weakly localised, above all in a gap, or if it lies mostly on a displaced neighbour. Under 1,000 cm⁻¹ HSE06's values, which come from its forces, are now and then rough. ", "definitions": "A local mode here lies outside the perfect crystal's phonon bands (over 1% above their top, or in a gap and 2.5% clear of them), and has at least 30% of its kinetic energy on the light atoms and their neighbours. The defect's other atoms may have modes of their own, which are given apart, and only where they were calculated and lie over 2% above the bands. The point group is that of the atoms within about 3 Å of the defect, to 0.05 Å. Modes that it makes degenerate are given as one, at their mean, since the cell's shape and its k-points can split them, and can lower the point group too. Wavenumbers are harmonic unless they're called anharmonic, and are for each element's commonest isotope. Whether a mode shows in infrared absorption or Raman scattering isn't calculated. A light atom's force constants and own wavenumbers are with every other atom held, along its three principal axes, and aren't lines of a spectrum. Its quartiles are those of the wavenumbers among which its kinetic energy along that axis is shared once all atoms move. Inside the host's bands these are rough, since they rest mostly on the perfect crystal's force constants, and are no sharp lines. A small v is a vacancy.", "notes": ["The perfect host's force constants were calculated with the PAW file Ge_d_GW in place of Ge_d."], "structure_in_r²SCAN": {"shape": "One Al lies on a 4-fold site of Ge, with 4 O at 1.74 to 1.75 Å. One Si lies on a 4-fold site of Ge, with 4 O at 1.59 to 1.64 Å. Those two atoms are 3.08 Å apart.", "point_group": "C1", "atoms_Å": {"Al#1": "0.000 0.000 0.000", "Si#2": "2.447 -0.422 -1.824", "O#3": "1.629 0.148 -0.589", "O#4": "1.911 -1.872 -2.365", "O#5": "4.011 -0.638 -1.380", "O#6": "2.371 0.558 -3.140", "O#7": "-0.628 1.547 0.527", "O#8": "-0.889 -0.679 -1.349", "O#9": "-0.161 -1.044 1.399", "Ge#10": "3.336 1.881 -3.705", "Ge#11": "0.881 -2.333 -3.688", "Ge#12": "-1.603 1.927 1.874"}, "largest_force_left_eV/Å": 0.002}, "electrons_in_r²SCAN": {"net_spin_μB": 0, "least_gap_within_one_spin_at_the_k_point_eV": 3.99, "energies_of_other_net_spins_above_it_unrelaxed_eV": {"2 μB": 4.37}}, "top_of_the_host's_phonon_bands_in_r²SCAN": "985 cm⁻¹, from the force constants of a perfect cell of 126 sites. Those lack the long-range field of the longest longitudinal optical waves, which may lie higher, or in a gap. Without that field a gap among the optical bands can also close, and a mode in it then isn't listed.", "local_modes": [{"r²SCAN_wavenumber_cm⁻¹": 1091, "degeneracy": 1, "lies": "11% above the host's phonon bands", "motion": "It mainly stretches O#3–Si#2.", "shares_of_its_kinetic_energy": {"O#3": 0.65, "Si#2": 0.28}, "moves_for_a_longest_of_1": {"Al#1": "0.10 0.01 -0.05", "Si#2": "0.24 -0.17 -0.39", "O#3": "-0.68 0.24 0.69", "O#4": "0.04 0.09 0.06", "O#6": "-0.01 -0.07 0.07", "O#7": "0.07 -0.06 -0.07", "O#8": "0.10 0.02 0.06", "O#9": "-0.01 0.06 -0.05"}, "changes_of_bonds_with_those_moves": {"Si#2–O#3": 1.47, "Si#2–O#4": -0.31, "Si#2–O#5": -0.18, "Si#2–O#6": -0.3, "Al#1–O#3": -0.97}, "direction_of_Si#2's_move": "37° from the c axis", "isotopes_in_r²SCAN": [{"change": "³⁰Si in place of ²⁸Si at Si#2", "wavenumber_cm⁻¹": 1081, "shift_cm⁻¹": -9.8}, {"change": "¹⁸O in place of ¹⁶O at O#3", "wavenumber_cm⁻¹": 1054, "shift_cm⁻¹": -36.8}], "by_method_cm⁻¹": {"r²SCAN": 1091, "HSE06": 1107, "PBEsol": 1065, "RPBE": 1052}, "methods'_range_as_%_of_their_mean": 5.1}, {"r²SCAN_wavenumber_cm⁻¹": 1010, "degeneracy": 1, "lies": "2% above the host's phonon bands, but so near them that the longest longitudinal optical waves, which the cell lacks, may reach it", "motion": "It's mostly a motion of other atoms, with under a tenth of its kinetic energy on Si#2 and Al#1.", "shares_of_its_kinetic_energy": {"O#6": 0.39, "O#4": 0.33, "O#3": 0.06, "Si#2": 0.06, "O#5": 0.03}, "moves_for_a_longest_of_1": {"Al#1": "0.16 0.00 -0.06", "Si#2": "0.11 0.04 0.26", "O#3": "-0.30 0.07 0.24", "O#4": "-0.44 -0.63 -0.50", "O#5": "0.24 0.05 0.16", "O#6": "0.24 0.73 -0.64", "O#7": "-0.08 0.08 0.08", "O#8": "-0.13 -0.01 -0.08", "O#9": "0.02 -0.07 0.07", "Ge#10": "-0.05 -0.06 0.04", "Ge#11": "0.05 0.02 0.06"}, "changes_of_bonds_with_those_moves": {"Si#2–O#3": 0.21, "Si#2–O#4": 1.03, "Si#2–O#6": 1.12, "Al#1–O#3": -0.52, "Al#1–O#7": 0.2, "Al#1–O#8": 0.17, "Al#1–O#9": 0.16}, "isotopes_in_r²SCAN": [{"change": "³⁰Si in place of ²⁸Si at Si#2", "wavenumber_cm⁻¹": 1008, "shift_cm⁻¹": -1.7}], "by_method_cm⁻¹": {"r²SCAN": 1010, "HSE06": 1030, "PBEsol": 977, "RPBE": 957}, "methods'_range_as_%_of_their_mean": 7.3}, {"r²SCAN_wavenumber_cm⁻¹": 998, "degeneracy": 1, "lies": "1% above the host's phonon bands, but so near them that the longest longitudinal optical waves, which the cell lacks, may reach it", "shares_of_its_kinetic_energy": {"O#4": 0.3, "O#6": 0.26, "Si#2": 0.16}, "moves_for_a_longest_of_1": {"Si#2": "0.14 0.52 -0.11", "O#4": "-0.47 -0.67 -0.57", "O#6": "-0.24 -0.69 0.58"}, "changes_of_bonds_with_those_moves": {"Si#2–O#4": 1.41, "Si#2–O#6": -1.26}, "isotopes_in_r²SCAN": [{"change": "³⁰Si in place of ²⁸Si at Si#2", "no_value": "It then mixes with other modes, or no longer counts as local."}], "by_method_cm⁻¹": {"r²SCAN": 998, "HSE06": 1021, "PBEsol": 967, "RPBE": 944}, "methods'_range_as_%_of_their_mean": 7.9}, {"r²SCAN_wavenumber_cm⁻¹": 713, "degeneracy": 1, "lies": "in the gap between the host's phonon bands, from 613 to 855 cm⁻¹", "motion": "It's shared by Al#1 and Si#2.", "shares_of_its_kinetic_energy": {"Al#1": 0.31, "Si#2": 0.23, "O#3": 0.21, "O#5": 0.09, "O#4": 0.04, "O#6": 0.02, "O#9": 0.02}, "moves_for_a_longest_of_1": {"Al#1": "-0.86 -0.08 0.39", "Si#2": "0.38 -0.41 -0.58", "O#3": "0.91 0.40 0.14", "O#4": "-0.33 -0.02 -0.26", "O#5": "-0.16 0.38 0.53", "O#6": "0.10 0.30 0.08", "O#7": "-0.09 0.01 0.19", "O#9": "0.28 -0.12 -0.10", "Ge#10": "-0.04 -0.06 0.01", "Ge#11": "0.08 0.04 0.08", "Ge#12": "0.05 -0.03 -0.06"}, "changes_of_bonds_with_those_moves": {"Si#2–O#3": 0.58, "Si#2–O#4": -0.22, "Si#2–O#5": -0.32, "Al#1–O#3": 1.78, "Al#1–O#7": -0.25, "Al#1–O#8": -0.17, "Al#1–O#9": -0.47}, "direction_of_Al#1's_move": "66° from the c axis", "isotopes_in_r²SCAN": [{"change": "³⁰Si in place of ²⁸Si at Si#2", "wavenumber_cm⁻¹": 707, "shift_cm⁻¹": -5.8}, {"change": "¹⁸O in place of ¹⁶O at O#3", "wavenumber_cm⁻¹": 704, "shift_cm⁻¹": -8.2}]}, {"r²SCAN_wavenumber_cm⁻¹": 672, "degeneracy": 1, "lies": "in the gap between the host's phonon bands, from 613 to 855 cm⁻¹", "shares_of_its_kinetic_energy": {"Si#2": 0.36, "O#6": 0.23, "O#5": 0.1, "O#4": 0.09, "Ge#10": 0.08, "O#3": 0.02}, "moves_for_a_longest_of_1": {"Al#1": "0.16 -0.02 0.01", "Si#2": "0.38 -0.60 0.62", "O#3": "-0.21 0.06 -0.20", "O#4": "-0.24 0.46 -0.38", "O#5": "0.02 0.43 0.50", "O#6": "-0.84 -0.48 -0.24", "O#7": "0.01 0.04 -0.05", "O#8": "0.04 -0.01 -0.06", "Ge#10": "0.19 0.19 -0.08", "Ge#11": "0.06 -0.02 0.08"}, "changes_of_bonds_with_those_moves": {"Si#2–O#3": -0.1, "Si#2–O#4": -0.41, "Si#2–O#5": -0.51, "Si#2–O#6": 0.82, "Al#1–O#3": -0.27, "Al#1–O#8": 0.11}, "direction_of_Si#2's_move": "49° from the c axis", "isotopes_in_r²SCAN": [{"change": "³⁰Si in place of ²⁸Si at Si#2", "wavenumber_cm⁻¹": 664, "shift_cm⁻¹": -8.1}, {"change": "¹⁸O in place of ¹⁶O at O#6", "wavenumber_cm⁻¹": 663, "shift_cm⁻¹": -8.6}]}, {"r²SCAN_wavenumber_cm⁻¹": 645, "degeneracy": 1, "lies": "in the gap between the host's phonon bands, from 613 to 855 cm⁻¹, but so near them that the longest longitudinal optical waves, which the cell lacks, may reach it", "shares_of_its_kinetic_energy": {"Si#2": 0.27, "O#4": 0.18, "O#5": 0.1, "Al#1": 0.1, "Ge#11": 0.09, "O#8": 0.04, "O#7": 0.03, "O#3": 0.02}, "moves_for_a_longest_of_1": {"Al#1": "0.05 0.36 0.45", "Si#2": "0.69 0.61 0.14", "O#3": "-0.21 -0.30 -0.09", "O#4": "0.39 -0.31 0.87", "O#5": "0.00 0.25 0.73", "O#6": "-0.09 0.08 -0.11", "O#7": "-0.14 -0.24 0.25", "O#8": "0.25 -0.30 -0.28", "O#9": "0.13 -0.08 -0.14", "Ge#10": "-0.02 -0.04 0.06", "Ge#11": "-0.19 -0.10 -0.26", "Ge#12": "0.08 -0.04 -0.10"}, "changes_of_bonds_with_those_moves": {"Si#2–O#4": 0.67, "Si#2–O#5": -0.45, "Al#1–O#3": -0.11, "Al#1–O#7": -0.52, "Al#1–O#8": 0.71, "Al#1–O#9": -0.22}, "direction_of_Si#2's_move": "81° from the c axis", "isotopes_in_r²SCAN": [{"change": "³⁰Si in place of ²⁸Si at Si#2", "wavenumber_cm⁻¹": 640, "shift_cm⁻¹": -5.3}]}, {"r²SCAN_wavenumber_cm⁻¹": 629, "degeneracy": 1, "lies": "in the gap between the host's phonon bands, from 613 to 855 cm⁻¹, but so near them that the longest longitudinal optical waves, which the cell lacks, may reach it", "shares_of_its_kinetic_energy": {"Al#1": 0.28, "O#8": 0.12, "O#7": 0.12, "Ge#12": 0.07, "Si#2": 0.06, "O#5": 0.05, "O#4": 0.05, "Ge#11": 0.02}, "moves_for_a_longest_of_1": {"Al#1": "0.12 0.78 0.61", "Si#2": "-0.36 -0.28 -0.04", "O#3": "-0.15 -0.03 -0.01", "O#4": "-0.26 0.21 -0.42", "O#5": "0.14 -0.23 -0.49", "O#6": "0.02 -0.06 0.00", "O#7": "-0.25 -0.62 0.50", "O#8": "0.48 -0.55 -0.44", "O#9": "0.02 -0.08 -0.09", "Ge#11": "0.13 0.00 0.12", "Ge#12": "0.20 -0.07 -0.20"}, "changes_of_bonds_with_those_moves": {"Si#2–O#4": -0.34, "Si#2–O#5": 0.35, "Al#1–O#3": -0.11, "Al#1–O#7": -1.14, "Al#1–O#8": 1.14}, "direction_of_Al#1's_move": "52° from the c axis", "isotopes_in_r²SCAN": [{"change": "³⁰Si in place of ²⁸Si at Si#2", "no_value": "It then mixes with other modes, or no longer counts as local."}]}, {"r²SCAN_wavenumber_cm⁻¹": 411, "degeneracy": 1, "lies": "in the gap between the host's phonon bands, from 330 to 444 cm⁻¹", "shares_of_its_kinetic_energy": {"O#4": 0.22, "O#5": 0.18, "Si#2": 0.15, "O#3": 0.11, "Al#1": 0.06, "O#7": 0.06, "Ge#10": 0.04, "O#9": 0.03}, "moves_for_a_longest_of_1": {"Al#1": "-0.41 0.03 0.05", "Si#2": "0.55 0.26 -0.15", "O#3": "-0.37 -0.33 -0.52", "O#4": "-0.54 0.83 -0.15", "O#5": "0.59 -0.61 -0.35", "O#6": "-0.09 0.11 -0.11", "O#7": "0.08 0.47 -0.18", "O#8": "0.08 -0.02 -0.24", "O#9": "-0.26 -0.01 0.27", "Ge#10": "-0.09 -0.16 0.05", "Ge#11": "0.04 -0.05 0.05", "Ge#12": "0.00 -0.05 0.04"}, "changes_of_bonds_with_those_moves": {"Si#2–O#4": -0.15, "Al#1–O#3": 0.19, "Al#1–O#7": 0.14, "Al#1–O#9": 0.19}, "isotopes_in_r²SCAN": [{"change": "³⁰Si in place of ²⁸Si at Si#2", "wavenumber_cm⁻¹": 408, "shift_cm⁻¹": -2.2}]}, {"r²SCAN_wavenumber_cm⁻¹": 393, "degeneracy": 1, "lies": "in the gap between the host's phonon bands, from 330 to 444 cm⁻¹", "shares_of_its_kinetic_energy": {"O#6": 0.25, "O#3": 0.25, "O#5": 0.18, "Si#2": 0.11, "O#4": 0.05}, "moves_for_a_longest_of_1": {"Al#1": "-0.11 -0.07 0.10", "Si#2": "0.19 -0.35 0.30", "O#3": "-0.34 0.76 -0.54", "O#4": "0.07 -0.39 0.24", "O#5": "0.53 0.35 -0.56", "O#6": "0.34 0.32 0.88", "O#7": "0.01 -0.05 0.04", "O#8": "0.03 0.13 -0.07", "O#9": "-0.17 0.01 0.20", "Ge#11": "-0.06 0.02 -0.10"}, "isotopes_in_r²SCAN": [{"change": "³⁰Si in place of ²⁸Si at Si#2", "wavenumber_cm⁻¹": 391, "shift_cm⁻¹": -1.5}]}, {"r²SCAN_wavenumber_cm⁻¹": 374, "degeneracy": 1, "lies": "in the gap between the host's phonon bands, from 330 to 444 cm⁻¹", "shares_of_its_kinetic_energy": {"O#4": 0.24, "O#6": 0.23, "O#3": 0.13, "Si#2": 0.13, "Ge#11": 0.03, "O#5": 0.03, "O#8": 0.03, "Al#1": 0.03, "Ge#10": 0.02}, "moves_for_a_longest_of_1": {"Al#1": "-0.25 0.02 -0.05", "Si#2": "0.00 0.27 0.48", "O#3": "0.18 0.32 0.64", "O#4": "0.54 0.50 -0.68", "O#5": "0.10 0.30 -0.14", "O#6": "0.82 -0.55 -0.08", "O#7": "0.16 0.12 0.06", "O#8": "0.11 -0.25 -0.21", "O#9": "0.06 0.08 0.05", "Ge#10": "-0.10 -0.09 0.05", "Ge#11": "-0.08 -0.14 -0.02"}, "changes_of_bonds_with_those_moves": {"Al#1–O#3": 0.2}, "isotopes_in_r²SCAN": [{"change": "³⁰Si in place of ²⁸Si at Si#2", "wavenumber_cm⁻¹": 373, "shift_cm⁻¹": -1.7}]}, {"r²SCAN_wavenumber_cm⁻¹": 348, "degeneracy": 1, "lies": "in the gap between the host's phonon bands, from 330 to 444 cm⁻¹, but so near them that the longest longitudinal optical waves, which the cell lacks, may reach it", "shares_of_its_kinetic_energy": {"Al#1": 0.17, "O#7": 0.13, "O#9": 0.12, "O#3": 0.09, "O#4": 0.04, "O#5": 0.04, "O#8": 0.04, "Si#2": 0.03, "Ge#12": 0.03}, "moves_for_a_longest_of_1": {"Al#1": "0.50 -0.63 0.37", "Si#2": "0.22 0.24 -0.14", "O#3": "0.33 0.74 -0.18", "O#4": "0.29 0.31 -0.37", "O#5": "0.04 -0.51 0.14", "O#6": "-0.24 0.01 -0.23", "O#7": "-0.28 -0.93 0.23", "O#8": "-0.08 0.51 0.13", "O#9": "-0.53 0.18 0.79", "Ge#10": "-0.08 -0.15 0.06", "Ge#11": "-0.02 -0.11 0.04", "Ge#12": "0.01 0.22 -0.03"}, "changes_of_bonds_with_those_moves": {"Al#1–O#3": 0.14}, "isotopes_in_r²SCAN": [{"change": "³⁰Si in place of ²⁸Si at Si#2", "wavenumber_cm⁻¹": 347, "shift_cm⁻¹": -0.4}]}], "light_atoms_in_r²SCAN": [{"atom": "Si#2", "neighbours_Å": {"O#3": 1.587, "O#4": 1.638, "O#5": 1.64, "O#6": 1.643}, "principal_axes": [{"axis": "-0.36 0.37 0.86", "force_constant_eV/Å²": 54.0, "own_wavenumber_cm⁻¹": 725, "quartiles_cm⁻¹": [300, 710, 1090]}, {"axis": "0.93 0.23 0.30", "force_constant_eV/Å²": 43.7, "own_wavenumber_cm⁻¹": 652, "quartiles_cm⁻¹": [390, 650, 710]}, {"axis": "0.08 -0.90 0.42", "force_constant_eV/Å²": 39.6, "own_wavenumber_cm⁻¹": 621, "quartiles_cm⁻¹": [270, 650, 670]}]}, {"atom": "Al#1", "neighbours_Å": {"O#3": 1.739, "O#7": 1.75, "O#8": 1.753, "O#9": 1.754}, "principal_axes": [{"axis": "-0.66 0.26 0.70", "force_constant_eV/Å²": 32.6, "own_wavenumber_cm⁻¹": 573, "quartiles_cm⁻¹": [280, 550, 710]}, {"axis": "0.75 0.19 0.63", "force_constant_eV/Å²": 27.2, "own_wavenumber_cm⁻¹": 523, "quartiles_cm⁻¹": [290, 510, 630]}, {"axis": "-0.03 -0.95 0.32", "force_constant_eV/Å²": 26.6, "own_wavenumber_cm⁻¹": 517, "quartiles_cm⁻¹": [250, 520, 620]}]}], "bonds_by_method_Å": {"mean from Si#2 to O#3, O#4, O#5 and O#6": {"r²SCAN": 1.627, "HSE06": 1.622, "PBEsol": 1.636, "RPBE": 1.643}, "mean from Al#1 to O#3, O#7, O#8 and O#9": {"r²SCAN": 1.749, "HSE06": 1.745, "PBEsol": 1.757, "RPBE": 1.764}}, "host_crystal": {"primitive_cell_Å": ["4.9873 0.0000 0.0000", "-2.4936 4.3191 0.0000", "0.0000 0.0000 5.6746"], "supercell_matrices": {"72 sites": [[-1, -2, -1], [1, 2, -1], [2, 0, 1]]}}, "run_times": ["r²SCAN relaxation, force constants and local modes, in VASP, in the small cell (72 atoms): 6,128 s on 16 vCPUs (AMD EPYC).", "HSE06 relaxation and displacements, in VASP, in the small cell (72 atoms): 3,123 s on 32 vCPUs (Intel Xeon).", "PBEsol relaxation and displacements, in VASP, in the small cell (72 atoms): 713 s on 16 vCPUs (AMD EPYC).", "RPBE relaxation and displacements, in VASP, in the small cell (72 atoms): 810 s on 16 vCPUs (Intel Xeon).", "r²SCAN single point at another spin, in VASP, in the small cell (72 atoms): 361 s on 16 vCPUs (AMD EPYC)."]}